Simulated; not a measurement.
{"film": "amorphous In–Zn oxide (In:Zn = 1:5)", "defect": "an oxygen vacancy", "series": "Oxygen vacancies in amorphous In–Zn oxide (In:Zn = 1:5), from site to site", "method": "Plane-wave PAW DFT in our DFT code, at the one k-point (¼, ¼, ¼) and at the film's own fixed lattice. r²SCAN found the structures, with the middle of a smooth cutoff at 330 eV in the searches and then at 540 eV. HSE06, DD-PBE0 and HISS are single points at those structures, at 510 eV. DD-PBE0 has 1/ε∞ = 0.253 of exact exchange, by the film's calculated ε∞, and HISS is a double range-separated hybrid. An even number of electrons was relaxed without spin, and then tested for a lower magnetic state in r²SCAN, but in the hybrids only at saddles with a narrow gap. \"HSE06, relaxed\" is no single point, but has each structure converged again in HSE06. At each charge DFT relaxed starting structures about the site, and for a full shell that stayed there a learned potential proposed more. The lowest form at the site was taken, which needn't be the lowest in the cell. Where hops were searched, it then settled, step by step, into any lower minimum that it reaches with its electrons kept, either over less than 0.2 eV or, if that minimum is no hop away, by a way no higher than its lowest hop. Values are for the settled form unless they say otherwise. A vacancy lies at that O site of the perfect film which is left over when all O are matched to those by the least movement, so it can move while trapped electrons stay on some of the same metals. An ionised one often settles at another site, and its main level then includes that move. Annealing, which wasn't done, would let an ionised one find lower sites and the glass close up further about it, and so raise its levels. A hop moves an O or H by over 1.5 Å to another site, or changes what an H is bonded to. It keeps any trapped electrons at every minimum and saddle on its way, and in r²SCAN has a barrier back of at least 0.15 eV. Its barrier is r²SCAN's highest saddle over the start, with no zero-point energy or correction for images. Where it has several, those within 0.1 eV of that one were tested too, and some lower ones, as where its prefactor is large. Its rate adds the waiting time over any of them that lengthens the wait by a quarter or more in some method. An untested one may still be the slowest. A rate is along that one way, and counts no time in any minimum but the start. A hop's end may fall further. A single hop may be undone, so these aren't the activation energies of diffusion. Climbing-image nudged elastic bands (NEBs) ran towards the likeliest neighbouring minima. A saddle was sought at each hump, and any that converged was relaxed down both sides, until saddles, or NEBs with no hump, joined the two ends, or a few rounds had run. The lowest hops found are given, with each sort of end in turn. Rates are from harmonic transition-state theory with quantum modes and no thermal expansion, times Skodje and Truhlar's tunnelling factor for a parabolic barrier. A prefactor is one saddle's rate divided by exp(−barrier/kT), so it includes the zero-point energy, which the barrier leaves out. Every method's rate has r²SCAN's prefactor, in which any other mode within 15 cm⁻¹ of zero counts as 15. The modes are the whole cell's, at the lower cutoff. Structures and charges are r²SCAN's. In, Ga and Zn count as bonded to O within 2.65, 2.35 and 2.5 Å, and to H within 2.45, 2.2 and 2.25. A bond to O is broken or made if it passes that by 0.15 Å on both sides. Coordinates are in Å from the O, the vacant site, the H or the middle of two H.", "film's_making": "The film is modelled by 6 cubic, periodic and stoichiometric cells of 150 atoms, with no surface and no hydrogen of their own. A learned potential cooled each from a melt, at 30 K/ps from 1,900 to 700 K, at no pressure. Most compositions were cooled more slowly, but those like this one then tend to crystallise. 2 more of this film's cells were dropped for beginning to crystallise. r²SCAN relaxed the cells to zero pressure, though a cube keeps a shear stress of about 1 GPa, and aged them: it put a vacancy (neutral, and +2) or a proton at each O, or a hydride beside each metal atom, relaxed, undid that and relaxed again, and kept any form that was over 0.04 eV lower with no O–O or metal–metal bond. A wider search can still find lower ones. A sputtered or ALD film isn't made so, and its structure may differ.", "known_errors": "At 34 sites r²SCAN's search was repeated with twice the effort and another seed. Of their 50 lowest barriers, 37 stayed within 0.05 eV. The rest moved by a median of 24%, and three several-fold, mostly as the defect began in another form. At the full cutoff and with opposite finite differences, 12 hops' r²SCAN prefactors moved by 0.08 of a decade (root mean square; 20%), but the harmonic approximation itself wasn't tested. Converged again in cells eight times as large, in r²SCAN at the lower cutoff, 61 barriers moved by 0.10 eV (root mean square; 12% of their mean), and most where the defect rearranges the film widely. Nine more had saddles whose filled level lay over r²SCAN's conduction edge or within 0.3 eV of it, and at least four of those ionised. Even with their electrons kept at the defect, the nine fell by 25% on average (17% in HSE06 at those structures), and two by over 75%. At the same structures, 31 r²SCAN barriers differed in VASP by 0.05 eV (root mean square; 6%). Against the RPA at the same structures, 36 barriers of defects with H were on average 12% lower in r²SCAN, and 7 to 8% in HSE06 and DD-PBE0, while HISS's scattered by 12%. For 24 of bare vacancies, the root mean square difference was 5% in HSE06 and DD-PBE0, 10% in r²SCAN and 14% in HISS. ", "lab_check": "We found no measured barrier or rate that is known to be this defect's, so these values are unchecked. Models of films' anneals and transistors' drift that were built on like calculations have missed their tests against measurements.", "cell": {"atoms": "In12 Zn60 O78", "side_Å": 12.29, "film's_density_g/cm³": 5.92}, "site": "cell 4, site 79 (InZn3), an O that was chosen at random, apart from its cell's others", "charges": [{"charge": "+2", "start": {"vacant_O_site_in_the_perfect_film": {"its_metals_(and_how_many_O_each_has)": "Zn at 2.01 Å (4 O), Zn at 2.07 Å (4 O), Zn at 2.10 Å (5 O), In at 2.13 Å (5 O)", "Bader_charge_e": -1.28, "electron's_potential_energy_over_the_mean_at_O_eV": 0.05}}, "search": "12 relaxations at neighbouring places, 22 NEBs and 20 saddles", "hops": [{"hop": "the vacancy moves", "saddles_on_the_way": 3, "film's_change": {"furthest_move": "O by 2.09 Å", "move_over_0.5_Å": "5 O and 2 Zn", "bonds_broken": "1 In–O and 5 Zn–O", "bonds_made": "6 Zn–O"}, "saddle": {"its_unstable_mode_moves_most": "Zn", "moving_O's_metals": "Zn at 1.92 Å (4 O), In at 2.05 Å (5 O), In at 2.35 Å (5 O)", "atoms_within_3.5_Å_of_the_moving_O_xyz": "O 0.00 0.00 0.00; Zn -1.39 0.52 -1.23; In 1.84 0.91 0.02; In -0.12 0.29 2.33; O -0.97 -1.61 1.89; Zn -0.25 -2.64 0.43; O 1.96 0.00 1.97; Zn -2.63 -1.33 0.66; O -3.03 0.35 -0.14; O 1.03 2.96 0.01; Zn -0.82 3.01 0.82; O -0.96 2.02 -2.40; O -1.95 -2.60 -0.70; O 2.27 1.65 -2.02; O -1.74 -0.62 -2.93; O -0.85 2.18 2.58", "imaginary_wavenumber_cm⁻¹": 76}, "end": {"metals_about_the_emptied_site": "In2Zn2"}, "end_over_the_start_eV": {"r²SCAN": 0.11, "HSE06": 0.08, "DD-PBE0": 0.08, "HISS": 0.13, "HSE06, relaxed": 0.08}, "barrier_eV": {"r²SCAN": 0.44, "HSE06": 0.38, "DD-PBE0": 0.38, "HISS": 0.38, "HSE06, relaxed": 0.38}, "barrier's_range_across_methods": {"eV": 0.06, "percent_of_their_mean": 15}, "zero-point_change_eV": 0.0, "rates": {"100 °C": {"prefactor_THz": 10.0, "log10_of_the_rate_per_second": {"r²SCAN": 7.1, "HSE06": 7.8, "DD-PBE0": 7.8, "HISS": 7.9, "HSE06, relaxed": 7.8}, "range_in_decades": 0.8}, "250 °C": {"prefactor_THz": 11.0, "log10_of_the_rate_per_second": {"r²SCAN": 8.8, "HSE06": 9.3, "DD-PBE0": 9.3, "HISS": 9.4, "HSE06, relaxed": 9.3}, "range_in_decades": 0.6}, "400 °C": {"prefactor_THz": 11.0, "log10_of_the_rate_per_second": {"r²SCAN": 9.8, "HSE06": 10.2, "DD-PBE0": 10.2, "HISS": 10.2, "HSE06, relaxed": 10.2}, "range_in_decades": 0.4}}}, {"hop": "the vacancy moves", "saddles_on_the_way": 3, "at_the_highest": "a rearrangement on the way", "film's_change": {"furthest_move": "O by 1.67 Å", "move_over_0.5_Å": "4 O, 1 In and 4 Zn", "bonds_broken": "1 In–O and 6 Zn–O", "bonds_made": "1 In–O and 5 Zn–O"}, "saddle": {"its_unstable_mode_moves_most": "O", "moving_O's_metals": "Zn at 1.98 Å (4 O), Zn at 2.01 Å (4 O), Zn at 2.04 Å (4 O)", "atoms_within_3.5_Å_of_the_moving_O_xyz": "O 0.00 0.00 0.00; Zn 0.49 0.25 1.90; Zn 0.67 -0.46 -1.84; Zn -1.92 -0.62 0.28; Zn 2.55 -1.19 0.12; In -0.12 2.91 -0.07; O -0.08 2.22 1.92; Zn 0.18 -2.96 -0.18; O -1.73 -2.49 -0.18; O 2.66 -0.32 -1.58; O 0.39 -2.43 -2.02; O -2.75 0.60 1.63; O -0.38 -1.15 3.10; Zn 2.80 1.59 -1.31", "imaginary_wavenumber_cm⁻¹": 92}, "end": {"metals_about_the_emptied_site": "Zn4"}, "end_over_the_start_eV": {"r²SCAN": 0.3, "HSE06": 0.35, "DD-PBE0": 0.36, "HISS": 0.47, "HSE06, relaxed": 0.34}, "barrier_eV": {"r²SCAN": 0.56, "HSE06": 0.61, "DD-PBE0": 0.62, "HISS": 0.75, "HSE06, relaxed": 0.61}, "barrier's_range_across_methods": {"eV": 0.19, "percent_of_their_mean": 29}, "zero-point_change_eV": -0.05, "rates": {"100 °C": {"prefactor_THz": 130.0, "log10_of_the_rate_per_second": {"r²SCAN": 6.5, "HSE06": 5.8, "DD-PBE0": 5.7, "HISS": 4.0, "HSE06, relaxed": 5.9}, "range_in_decades": 2.5}, "250 °C": {"prefactor_THz": 120.0, "log10_of_the_rate_per_second": {"r²SCAN": 8.7, "HSE06": 8.2, "DD-PBE0": 8.1, "HISS": 6.9, "HSE06, relaxed": 8.2}, "range_in_decades": 1.8}, "400 °C": {"prefactor_THz": 120.0, "log10_of_the_rate_per_second": {"r²SCAN": 9.9, "HSE06": 9.5, "DD-PBE0": 9.4, "HISS": 8.5, "HSE06, relaxed": 9.5}, "range_in_decades": 1.4}}}, {"hop": "the vacancy moves", "saddles_on_the_way": 3, "film's_change": {"furthest_move": "O by 3.35 Å", "move_over_0.5_Å": "5 O, 1 In and 3 Zn", "bonds_broken": "2 In–O and 9 Zn–O", "bonds_made": "1 In–O and 9 Zn–O"}, "saddle": {"its_unstable_mode_moves_most": "Zn", "moving_O's_metals": "Zn at 1.96 Å (5 O), Zn at 1.98 Å (4 O), Zn at 2.17 Å (4 O)", "atoms_within_3.5_Å_of_the_moving_O_xyz": "O 0.00 0.00 0.00; Zn 1.87 0.42 0.42; Zn 0.26 -1.88 -0.56; Zn -0.24 0.12 2.15; Zn -0.59 1.84 -1.86; O 1.45 -0.77 2.18; Zn -2.43 1.11 0.76; O -0.96 1.90 1.89; O -0.08 -1.52 -2.44; O -2.87 -0.27 -0.67; Zn -1.93 -0.89 -2.24; Zn 0.29 3.00 0.87; O 1.94 2.50 -0.06; O 3.18 -0.37 -1.04; Zn -2.72 -2.15 0.02", "imaginary_wavenumber_cm⁻¹": 87}, "end": {"metals_about_the_emptied_site": "Zn4"}, "end_over_the_start_eV": {"r²SCAN": -1.18, "HSE06": -1.23, "DD-PBE0": -1.23, "HISS": -1.23, "HSE06, relaxed": -1.23}, "barrier_eV": {"r²SCAN": 0.73, "HSE06": 0.85, "DD-PBE0": 0.86, "HISS": 1.1, "HSE06, relaxed": 0.85}, "barrier's_range_across_methods": {"eV": 0.38, "percent_of_their_mean": 43}, "zero-point_change_eV": -0.09, "rates": {"100 °C": {"prefactor_THz": 1400.0, "log10_of_the_rate_per_second": {"r²SCAN": 5.3, "HSE06": 3.6, "DD-PBE0": 3.5, "HISS": 0.2, "HSE06, relaxed": 3.6}, "range_in_decades": 5.1}, "250 °C": {"prefactor_THz": 1100.0, "log10_of_the_rate_per_second": {"r²SCAN": 8.0, "HSE06": 6.8, "DD-PBE0": 6.7, "HISS": 4.4, "HSE06, relaxed": 6.8}, "range_in_decades": 3.6}, "400 °C": {"prefactor_THz": 960.0, "log10_of_the_rate_per_second": {"r²SCAN": 9.5, "HSE06": 8.6, "DD-PBE0": 8.5, "HISS": 6.7, "HSE06, relaxed": 8.6}, "range_in_decades": 2.8}}}]}, {"charge": "0", "start": {"vacant_O_site_in_the_perfect_film": {"its_metals_(and_how_many_O_each_has)": "Zn at 2.01 Å (4 O), Zn at 2.07 Å (4 O), Zn at 2.10 Å (5 O), In at 2.13 Å (5 O)", "Bader_charge_e": -1.28, "electron's_potential_energy_over_the_mean_at_O_eV": 0.05}, "trapped_electrons": {"of_the_highest_filled_level": "In with 4 O has 20% (and gains 0.61 e), Zn with 4 O has 5% (and gains 0.14 e)", "closest_of_those_metals": "In–Zn at 3.07 Å, against 3.21 in the perfect film"}}, "search": "13 relaxations at neighbouring places, 15 NEBs and 15 saddles", "ionising": "It can give electrons to the conduction band. In r²SCAN the lowest such way found has its top 0.03 eV over the start. That is only an upper bound, and has no rate, since the band lies well over its true edge at this k-point.", "hops": "None with a converged saddle and its electrons trapped all the way was found within about 3.5 eV, which doesn't show that there is none."}], "note_on_the_runs": "A run of rough relaxations has up to four, with the time of all and the steps of the longest.", "run_times": ["rough r²SCAN relaxations of a search, in our DFT code, 7 runs (149 atoms): 38 to 664 s each on 4 vCPUs (AMD EPYC, Intel Xeon).", "rough r²SCAN bands, with their saddles and descents, in our DFT code, 26 runs (149 atoms): 58 to 2,231 s each on 8 vCPUs (AMD EPYC, Intel Xeon).", "rough r²SCAN bands, with their saddles and descents, in our DFT code, 11 runs (149 atoms): 155 to 1,570 s each on 4 vCPUs (AMD EPYC, Intel Xeon).", "r²SCAN saddle search and single point, in our DFT code, 4 runs (149 atoms): 236 to 454 s each on 8 vCPUs (Intel Xeon).", "single points in HSE06, DD-PBE0, HISS, with the search for lower states, in our DFT code, 6 runs (149 atoms): 38 to 56 s each on one H100.", "HSE06 saddle search and single point, in our DFT code, 3 runs (149 atoms): 25 to 31 s each on one H100.", "r²SCAN relaxation and single point, in our DFT code, 3 runs (149 atoms): 295 to 378 s each on 8 vCPUs (Intel Xeon).", "HSE06 relaxation and single point, in our DFT code, 3 runs (149 atoms): 21 to 25 s each on one H100.", "the whole cell's rough r²SCAN force constants, by finite differences, in our DFT code, 5 runs (149 atoms): 141 to 152 s each on one H100.", "single points in r²SCAN, HSE06, DD-PBE0, HISS, with the search for lower states, in our DFT code, 2 runs (149 atoms): 36 to 58 s each on one H100."]}